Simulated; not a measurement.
{"formula": "BaBi2Al4O12", "space_group": "I4/m", "property": "band gap", "method": {"name": "HSE06, without phonons or spin–orbit coupling, but for the values that name the coupling", "program": "dft", "known_error": "In our tests on 150 semiconductors to which it gave 1 to 4 eV, HSE06 missed the measured gap by 0.3 eV on average, and was up to about 1 eV too narrow in ionic ones."}, "notes": ["The change that spin–orbit coupling makes to the gap is from HSE06 made self-consistent with it."], "values": {"band_gap_eV": 3.34, "gap_type": "direct", "valence_top_at": "Γ", "conduction_bottom_at": "Γ", "least_direct_gap_eV": 3.34, "band_gap_with_spin_orbit_eV": 3.38, "least_direct_gap_with_spin_orbit_eV": 3.38}, "structure": {"cell": {"a": 10.027, "c": 9.006}, "sites": [["Ba", "4e", 0, 0, 0.2158], ["Bi", "8h", 0.1562, 0.3523, 0], ["Al", "16i", 0.1506, 0.6693, 0.166], ["O", "8h", 0.1435, 0.8008, 0], ["O", "8h", 0.152, 0.5573, 0], ["O", "16i", 0.0345, 0.3277, 0.1855], ["O", "16i", 0.1589, 0.7988, 0.3279]], "relaxed_in": "r²SCAN", "starting_structure": "a guess, made by putting other elements into another crystal's structure, and relaxing or resizing it with learned potentials"}, "ground_state": {"method": "r²SCAN", "program": "dft", "energy_above_hull_meV_per_atom": 11, "band_gap_eV": 2.31, "band_gap_with_spin_orbit_eV": 2.34, "magnetic_order": "none"}, "run_times": {"this_property": ["HSE06 single point with band energies (38 atoms, 3×3×3 k-mesh, bands at 4 k-points): 36 s on 16 vCPUs (AMD EPYC).", "HSE06 single point (38 atoms, 2×2×2 k-mesh): 11 s on 16 vCPUs (AMD EPYC).", "HSE06+SOC single point (38 atoms, 2×2×2 k-mesh): 91 s on 16 vCPUs (AMD EPYC).", "Together these used 37 vCPU-minutes."]}}